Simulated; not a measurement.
{"step": "the O vacancy + H₂ → 2 H on its cations", "site": "a vacancy of O", "place": "3.0 Å into the orthorhombic Hf₀.₅Zr₀.₅O₂ from interface 1, orthorhombic Hf₀.₅Zr₀.₅O₂(100) under amorphous SiO₂", "stack": "orthorhombic Hf₀.₅Zr₀.₅O₂(100) on amorphous SiO₂", "series": ["the reactions of one O vacancy (at O98, a vacancy of O) in a stack of orthorhombic Hf₀.₅Zr₀.₅O₂(100) on amorphous SiO₂, by the reagent", "the step the O vacancy + H₂ → 2 H on its cations, at the O vacancy of orthorhombic Hf₀.₅Zr₀.₅O₂ in a stack of orthorhombic Hf₀.₅Zr₀.₅O₂(100) on amorphous SiO₂, by its depth at interface 1, orthorhombic Hf₀.₅Zr₀.₅O₂(100) under amorphous SiO₂", "the O vacancy + H₂ → 2 H on its cations, at the vacancy that O98 leaves in a stack of orthorhombic HfO₂(100) on amorphous SiO₂, and in stacks of the same bonding, by the share of Zr among Hf and Zr"], "model": "The clean cell has 261 atoms and is 11.3 × 11.3 Å in the plane. It repeats 13 Å of orthorhombic Hf₀.₅Zr₀.₅O₂ and 13 Å of amorphous SiO₂, with no vacuum. The periodic stack has 13 Å of orthorhombic Hf₀.₅Zr₀.₅O₂(100), at its own lattice, and 13 Å of amorphous SiO₂, with two abrupt interfaces and no hydrogen. The crystal's longest axis is normal to the interfaces, so it is polarised along them, and not across them. The glass was melted and quenched between the crystal's faces, with springs to keep the crystal whole, on the learned potential NEP89, and then annealed on the learned potential PET-MAD, while a restraint kept the layers from polarising along the normal. This one was chosen from 8 that r²SCAN relaxed, by their energies, gaps, built-in fields and odd coordinations. It was made with Hf, of which Zr then replaced half, in an ordered pattern. r²SCAN aged it by keeping whichever of 252 local disturbances lowered it, and relaxed its atoms and its period. It is one model of many possible local structures.", "method": "Plane-wave PAW DFT, with waves that fade out about a cutoff of 510 eV and end at 561, the one k-point (¼, ¼, ¼) and 0.01 eV of Gaussian smearing. A model of springs sketched routes for this step, with its possible partners and the sides from which they meet. PET-MAD and another learned potential followed those, and proposed 3 routes. The meta-GGA r²SCAN took a single point at each one's top, and relaxed the ends of each, with all atoms free in a fixed lattice.", "no_result": "No barrier could be calculated, as no route that was tried had both two stable ends and a converged band.", "each_route_in_r²SCAN": ["Its start relaxed to the end's bonds, or most of the way.", "Both its ends relaxed to the same bonds.", "Its start relaxed to the end's bonds, or most of the way."], "what_one_route's_ends_relaxed_to_in_r²SCAN": {"start": [{"atom": "H262", "bonds_angstrom": {"Zr31": 2.251, "Hf37": 2.431}, "bond_angles_degrees": [104.4]}, {"atom": "H263", "bonds_angstrom": {"Hf37": 1.985, "Hf46": 2.102, "Zr31": 2.106}, "bond_angles_degrees": [114.7, 115.6, 129.5]}, {"atom": "Zr31", "bonds_angstrom": {"H263": 2.106, "O51": 2.114, "O101": 2.127, "O81": 2.166, "O79": 2.205, "O117": 2.236, "H262": 2.251, "O67": 2.252}}, {"atom": "Hf37", "bonds_angstrom": {"H263": 1.985, "O83": 2.072, "O80": 2.111, "O107": 2.176, "O118": 2.195, "O121": 2.223, "O66": 2.275, "H262": 2.431}}, {"atom": "Zr42", "bonds_angstrom": {"O243": 1.931, "O132": 2.1, "O130": 2.166, "O106": 2.173, "O118": 2.197, "O197": 2.26}}, {"atom": "Hf46", "bonds_angstrom": {"O243": 1.966, "O117": 2.015, "O121": 2.052, "H263": 2.102, "O225": 2.116, "O233": 2.12, "O103": 2.38}}], "end": [{"atom": "H262", "bonds_angstrom": {"Zr31": 2.044, "Hf38": 2.262, "Zr42": 2.352}, "bond_angles_degrees": [91.3, 110.1, 126.0]}, {"atom": "H263", "bonds_angstrom": {"Hf37": 2.003, "Zr31": 2.066, "Hf46": 2.258}, "bond_angles_degrees": [110.1, 110.2, 138.8]}, {"atom": "Zr31", "bonds_angstrom": {"H262": 2.044, "H263": 2.066, "O51": 2.079, "O101": 2.125, "O81": 2.177, "O117": 2.229, "O67": 2.273, "O79": 2.281}}, {"atom": "Hf37", "bonds_angstrom": {"H263": 2.003, "O83": 2.058, "O80": 2.11, "O107": 2.134, "O66": 2.168, "O118": 2.194, "O121": 2.194}}, {"atom": "Zr42", "bonds_angstrom": {"O243": 1.936, "O132": 2.138, "O106": 2.143, "O130": 2.165, "O118": 2.169, "O197": 2.269, "H262": 2.352}}, {"atom": "Hf46", "bonds_angstrom": {"O243": 1.968, "O117": 1.997, "O121": 2.05, "O225": 2.117, "O233": 2.119, "H263": 2.258, "O103": 2.373}}]}, "run_times": ["r²SCAN relaxation (261 atoms): 148 s on 16 vCPUs (AMD EPYC).", "r²SCAN single point with a search for lower states in the DFT code (261 atoms): 239 s on 16 vCPUs (AMD EPYC).", "sketches of the reaction's routes from a model of springs: 5 s on 2 vCPUs (AMD EPYC).", "searches for saddles and their ends with a learned potential, and not DFT (262 atoms): 10 s on one shared H100.", "search of the reaction's routes with the learned potential PET-MAD (262 atoms): 934 s on 16 vCPUs (AMD EPYC).", "r²SCAN single point, 3 runs (262 atoms): 60 to 121 s each on 16 vCPUs (AMD EPYC, Intel Xeon).", "r²SCAN relaxation of a reaction's end in the DFT code, 8 runs (262 atoms): 177 to 838 s each on 16 vCPUs (AMD EPYC, Intel Xeon, Intel Xeon 6975P-C)."]}